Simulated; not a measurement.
{"film": "amorphous In–Ga–Zn oxide (In:Ga:Zn = 1:1:2)", "defect": "one added Cl", "series": "Added Cl atoms in amorphous In–Ga–Zn oxide (In:Ga:Zn = 1:1:2), from site to site", "method": "Plane-wave PAW DFT in our DFT code, at the one k-point (¼, ¼, ¼) and at the film's own fixed lattice. r²SCAN found the structures, with the middle of a smooth cutoff at 330 eV in the searches and then at 540 eV. HSE06, DD-PBE0 and HISS are single points at those structures, at 510 eV. DD-PBE0 has 1/ε∞ = 0.28 of exact exchange, by the film's calculated ε∞, and HISS is a double range-separated hybrid. An even number of electrons was relaxed without spin, and then tested for a lower magnetic state in r²SCAN, but not in the hybrids. \"HSE06, relaxed\" is no single point, but has each structure converged again in HSE06. At each charge DFT relaxed starting structures about the site. Where a first round of those gave a form of the wanted sort, with an even number of electrons, a learned potential proposed more. The lowest form of that sort was taken, which needn't be the lowest in the cell. Where hops were searched, it then settled, step by step, into any lower minimum that it reaches with its charge kept, either over less than 0.2 eV or, if that minimum is no hop away, by a way no higher than its lowest hop. The film wasn't annealed about it. Only the ion Cl⁻ was searched, between the film's atoms or in the place of an O that it pushes out. The first starts lay within about 3.5 Å of the chosen O, and were followed wherever they relaxed to. A hop moves the defect by over 1.5 Å, or changes which anions are bonded to each other. It keeps its charge all the way, and in r²SCAN has a barrier back of at least 0.15 eV. Ways on which the charge leaves for a band weren't aimed at, and don't count. A move of under 2.5 Å counts only if the ion both loses a metal and gains one. Changing places with an O was hardly searched. A hop may only cross the void that it's in, and leaving that can take several times as much, so the lowest doesn't show how mobile it is. A hop's barrier is r²SCAN's highest saddle over the start, with no zero-point energy or correction for images. Where it has several, those within 0.1 eV of that one were tested too, and some lower ones, as where its prefactor is large. Its rate adds the waiting time over any of them that lengthens the wait by a quarter or more in some method. An untested one may still be the slowest. A rate is along that one way, and counts no time in any minimum but the start. A hop's end may fall further. A single hop may be undone, so these aren't the activation energies of diffusion. Climbing-image nudged elastic bands (NEBs) ran towards the likeliest neighbouring minima. A saddle was sought at each hump, and any that converged was relaxed down both sides, until saddles, or NEBs with no hump, joined the two ends, or a few rounds had run. The lowest hops found are given, with each sort of end in turn. Rates are from harmonic transition-state theory with quantum modes and no thermal expansion, times Skodje and Truhlar's tunnelling factor for a parabolic barrier. A prefactor is one saddle's rate divided by exp(−barrier/kT), so it includes the zero-point energy, which the barrier leaves out. Every method's rate has r²SCAN's prefactor, in which any other mode within 15 cm⁻¹ of zero counts as 15. The modes are the whole cell's, at the lower cutoff. Structures and charges are r²SCAN's. A way that was still unjoined after a few rounds of NEBs was dropped, unless those put it under every joined hop, in which case more were run. In, Ga and Zn count as bonded to O, F or N within 2.65, 2.35 and 2.5 Å, and to Cl within 0.35 more. Two anions are bonded within 2.1 Å, or 2.3 with Cl. A metal's count of O leaves out an added O₂. Its bond to O is broken or made if it passes that length by 0.15 Å on both sides.", "film's_making": "The film is modelled by 8 cubic, periodic and stoichiometric cells of 162 atoms, with no surface and no hydrogen of their own. A learned potential cooled each from a melt, at 30 K/ps from 1,900 to 700 K, at no pressure. Most compositions were cooled more slowly, but those like this one then tend to crystallise. r²SCAN relaxed the cells to zero pressure, though a cube keeps a shear stress of about 1 GPa, and aged them: it put a vacancy (neutral, and +2) or a proton at each O, or a hydride beside each metal atom, relaxed, undid that and relaxed again, and kept any form that was over 0.04 eV lower with no O–O or metal–metal bond. A wider search can still find lower ones. A sputtered or ALD film isn't made so, and its structure may differ.", "known_errors": "At 14 sites of seven such defects in two compositions, r²SCAN's search was repeated with about twice the starts and paths. Two, of F and Cl in an O's place, found lower starts and hadn't ended. Of the others' 14 lowest barriers, eight stayed within 0.05 eV, and six fell, by 3 to 23%, so a lower hop is often missed. Converged again in cells four times as large, in r²SCAN at the lower cutoff, 13 barriers moved by 0.06 eV (root mean square; 4% of their mean), and one of them by about 20%. Another, which moves 26 atoms, didn't converge there. At the same structures, 94 r²SCAN barriers, none of them O₂'s, differed in VASP by 0.05 eV (root mean square; 4% of their mean), and the oxide ion's by 9%. Against the RPA at the same structures, 131 barriers of F, Cl, N₂ and the oxide ion differed by 8% in r²SCAN, 4% in HSE06, 5% in DD-PBE0 and 14% in HISS (root mean squares, over their mean of 1.3 eV). These defects' prefactors weren't tested, and nor was the harmonic approximation.", "lab_check": "We know of no measured barrier or rate that is surely this defect's, so these values are unchecked.", "cell": {"atoms": "In18 Ga18 Zn36 O90", "side_Å": 12.73, "film's_density_g/cm³": 5.67}, "site": "cell 4, site 136, an O that was chosen at random, apart from its cell's others, though its defect then led to a lower form of the cell", "charges": [{"charge": "−1", "start": {"it_is": "a chloride ion", "its_anions": [{"atom": "Cl", "its_metals_(and_how_many_O_each_has)": "Zn at 2.37 Å (4 O), Ga at 2.59 Å (5 O), In at 2.84 Å (4 O)", "Bader_charge_e": -0.68}]}, "search": "21 relaxations at neighbouring places, 27 NEBs and 14 saddles, some of which may be the same", "hops": [{"hop": "Cl moves to another place", "its_move_Å": 2.51, "its_metals": {"kept": "In", "lost": "GaZn", "gained": "InZn2"}, "saddles_on_the_way": 1, "film's_change": {"furthest_move": "O by 3.31 Å", "move_over_0.5_Å": "3 O, 1 Cl, 1 Zn and 1 In", "bonds_broken": "1 In–O, 1 Ga–O and 4 Zn–O", "bonds_made": "2 Ga–O and 2 Zn–O"}, "saddle": {"its_unstable_mode_moves_most": "Zn", "its_anions": [{"atom": "Cl", "its_metals_(and_how_many_O_each_has)": "Zn at 2.39 Å (4 O), In at 2.85 Å (4 O)", "Bader_charge_e": -0.69}], "moving_O's_metals": "Zn at 1.88 Å (3 O), Ga at 1.98 Å (5 O), In at 2.05 Å (4 O)", "atoms_within_3.5_Å_of_the_moving_O_xyz": "O 0.00 0.00 0.00; Zn -0.10 1.39 1.27; Ga -1.53 -0.90 -0.90; In 1.04 -1.69 0.49; Zn 1.71 0.69 -1.73; O 0.49 2.19 -1.21; O -0.59 -2.53 -0.41; O 2.51 -0.88 -0.83; O -2.32 0.75 -1.48; Cl -0.54 -1.15 2.80; O -2.75 -1.34 0.45; O -1.95 1.73 1.68; O 0.45 0.26 -3.28; In -0.90 1.90 -2.73", "imaginary_wavenumber_cm⁻¹": 65}, "end": {"it_is": "a chloride ion", "its_anions": [{"atom": "Cl", "its_metals_(and_how_many_O_each_has)": "Zn at 2.33 Å (3 O), Zn at 2.45 Å (3 O), In at 2.78 Å (5 O), In at 2.80 Å (4 O)", "Bader_charge_e": -0.67}]}, "end_over_the_start_eV": {"r²SCAN": 1.8, "HSE06": 1.86, "DD-PBE0": 1.87, "HISS": 1.99, "HSE06, relaxed": 1.85}, "barrier_eV": {"r²SCAN": 2.35, "HSE06": 2.37, "DD-PBE0": 2.4, "HISS": 2.53, "HSE06, relaxed": 2.36}, "barrier's_range_across_methods": {"eV": 0.18, "percent_of_their_mean": 7}, "zero-point_change_eV": -0.03, "rates": {"100 °C": {"prefactor_THz": 140.0, "log10_of_the_rate_per_second": {"r²SCAN": -17.6, "HSE06": -17.8, "DD-PBE0": -18.2, "HISS": -20.0, "HSE06, relaxed": -17.8}, "range_in_decades": 2.4}, "250 °C": {"prefactor_THz": 140.0, "log10_of_the_rate_per_second": {"r²SCAN": -8.5, "HSE06": -8.7, "DD-PBE0": -9.0, "HISS": -10.2, "HSE06, relaxed": -8.6}, "range_in_decades": 1.7}, "400 °C": {"prefactor_THz": 140.0, "log10_of_the_rate_per_second": {"r²SCAN": -3.5, "HSE06": -3.6, "DD-PBE0": -3.8, "HISS": -4.8, "HSE06, relaxed": -3.6}, "range_in_decades": 1.3}}}, {"hop": "Cl moves to another place", "its_move_Å": 3.48, "its_metals": {"kept": "none", "lost": "InGaZn", "gained": "In2Zn"}, "saddles_on_the_way": 1, "film's_change": {"furthest_move": "Cl by 3.48 Å", "move_over_0.5_Å": "1 Cl, 7 O, 2 Zn and 1 In", "bonds_broken": "1 In–O, 1 Ga–O and 6 Zn–O", "bonds_made": "3 In–O and 3 Zn–O"}, "saddle": {"its_unstable_mode_moves_most": "Cl", "its_anions": [{"atom": "Cl", "its_metals_(and_how_many_O_each_has)": "Zn at 2.31 Å (4 O), In at 2.60 Å (5 O)", "Bader_charge_e": -0.67}], "atoms_within_3.5_Å_of_the_moving_Cl_xyz": "Cl 0.00 0.00 0.00; Zn -1.12 1.32 1.53; In -2.25 -0.13 -1.30; O 1.66 -2.08 -0.17; Ga 1.70 -1.65 1.57; O -0.24 2.77 0.66; O -1.07 -1.53 -2.40; O -2.90 0.74 0.60; In -0.04 -2.88 -1.07; Zn -0.26 2.90 -1.28; O -2.01 2.07 -1.51; O 2.35 -0.22 2.45"}, "end": {"it_is": "a chloride ion", "its_anions": [{"atom": "Cl", "its_metals_(and_how_many_O_each_has)": "Zn at 2.28 Å (3 O), In at 2.50 Å (5 O), In at 2.86 Å (6 O)", "Bader_charge_e": -0.66}]}, "end_over_the_start_eV": {"r²SCAN": 2.35, "HSE06": 2.31, "DD-PBE0": 2.3, "HISS": 2.33, "HSE06, relaxed": 2.31}, "barrier_eV": {"r²SCAN": 2.53, "HSE06": 2.52, "DD-PBE0": 2.51, "HISS": 2.62, "HSE06, relaxed": 2.49}, "barrier's_range_across_methods": {"eV": 0.13, "percent_of_their_mean": 5}, "notes": ["It has no rates, as the start or the saddle has another imaginary mode, or the saddle none."]}], "barriers_of_the_other_hops_that_were_found,_in_r²SCAN_at_the_lower_cutoff_eV": [2.53, 2.64, 2.99, 3.28]}], "note_on_the_runs": "A run of rough relaxations has up to four, with the time of all and the steps of the longest.", "run_times": ["rough r²SCAN relaxations of a search, in our DFT code, 30 runs (163 atoms): 106 to 1,577 s each on 4 vCPUs (AMD EPYC, Intel Xeon).", "rough r²SCAN bands, with their saddles and descents, in our DFT code, 85 runs (163 atoms): 115 to 6,594 s each on 4 vCPUs (AMD EPYC, Intel Xeon).", "r²SCAN saddle search and single point, in our DFT code, 2 runs (163 atoms): 525 to 550 s each on 8 vCPUs (Intel Xeon).", "single points in HSE06, DD-PBE0, HISS, with the search for lower states, in our DFT code, 4 runs (163 atoms): 38 to 51 s each on one H100.", "HSE06 saddle search and single point, in our DFT code, 2 runs (163 atoms): 37 to 51 s each on one H100.", "r²SCAN relaxation and single point, in our DFT code, 2 runs (163 atoms): 435 to 438 s each on 8 vCPUs (Intel Xeon).", "HSE06 relaxation and single point, in our DFT code, 2 runs (163 atoms): 28 to 30 s each on one H100.", "the whole cell's rough r²SCAN force constants, by finite differences, in our DFT code, 3 runs (163 atoms): 171 to 196 s each on one H100."]}